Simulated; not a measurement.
{"film": "amorphous InGaZnO₄ of low density (5.53 g/cm³)", "defect": "an oxygen vacancy", "series": "Oxygen vacancies in amorphous InGaZnO₄ of low density (5.53 g/cm³), from site to site", "method": "Plane-wave PAW DFT in our DFT code, at the one k-point (¼, ¼, ¼) and at the film's own fixed lattice. r²SCAN found the structures, with the middle of a smooth cutoff at 330 eV in the searches and then at 540 eV. HSE06, DD-PBE0 and HISS are single points at those structures, at 510 eV. DD-PBE0 has 1/ε∞ = 0.292 of exact exchange, by the film's calculated ε∞, and HISS is a double range-separated hybrid. An even number of electrons was relaxed without spin, and then tested for a lower magnetic state in r²SCAN, but in the hybrids only at saddles with a narrow gap. \"HSE06, relaxed\" is no single point, but has each structure converged again in HSE06. At each charge DFT relaxed starting structures about the site, and for a full shell that stayed there a learned potential proposed more. The lowest form at the site was taken, which needn't be the lowest in the cell. Where hops were searched, it then settled, step by step, into any lower minimum that it reaches with its electrons kept, either over less than 0.2 eV or, if that minimum is no hop away, by a way no higher than its lowest hop. Values are for the settled form unless they say otherwise. A vacancy lies at that O site of the perfect film which is left over when all O are matched to those by the least movement, so it can move while trapped electrons stay on some of the same metals. An ionised one often settles at another site, and its main level then includes that move. Annealing, which wasn't done, would let an ionised one find lower sites and the glass close up further about it, and so raise its levels. A hop moves an O or H by over 1.5 Å to another site, or changes what an H is bonded to. It keeps any trapped electrons at every minimum and saddle on its way, and in r²SCAN has a barrier back of at least 0.15 eV. Its barrier is r²SCAN's highest saddle over the start, with no zero-point energy or correction for images. Where it has several, those within 0.1 eV of that one were tested too, and some lower ones, as where its prefactor is large. Its rate adds the waiting time over any of them that lengthens the wait by a quarter or more in some method. An untested one may still be the slowest. A rate is along that one way, and counts no time in any minimum but the start. A hop's end may fall further. A single hop may be undone, so these aren't the activation energies of diffusion. Climbing-image nudged elastic bands (NEBs) ran towards the likeliest neighbouring minima. A saddle was sought at each hump, and any that converged was relaxed down both sides, until saddles, or NEBs with no hump, joined the two ends, or a few rounds had run. The lowest hops found are given, with each sort of end in turn. Rates are from harmonic transition-state theory with quantum modes and no thermal expansion, times Skodje and Truhlar's tunnelling factor for a parabolic barrier. A prefactor is one saddle's rate divided by exp(−barrier/kT), so it includes the zero-point energy, which the barrier leaves out. Every method's rate has r²SCAN's prefactor, in which any other mode within 15 cm⁻¹ of zero counts as 15. The modes are the whole cell's, at the lower cutoff. Structures and charges are r²SCAN's. In, Ga and Zn count as bonded to O within 2.65, 2.35 and 2.5 Å, and to H within 2.45, 2.2 and 2.25. A bond to O is broken or made if it passes that by 0.15 Å on both sides. Coordinates are in Å from the O, the vacant site, the H or the middle of two H.", "film's_making": "The film is modelled by 8 cubic, periodic and stoichiometric cells of 168 atoms, with no surface and no hydrogen of their own. A learned potential cooled each from a melt, at 10 K/ps from 1,900 to 700 K, in a swollen box that it then released, which left it less dense, with wider voids. r²SCAN relaxed the cells to zero pressure, though a cube keeps a shear stress of about 1 GPa, and aged them: it put a vacancy (neutral, and +2) or a proton at each O, or a hydride beside each metal atom, relaxed, undid that and relaxed again, and kept any form that was over 0.04 eV lower with no O–O or metal–metal bond. A wider search can still find lower ones. A sputtered or ALD film isn't made so, and its structure may differ.", "known_errors": "At 34 sites r²SCAN's search was repeated with twice the effort and another seed. Of their 50 lowest barriers, 37 stayed within 0.05 eV. The rest moved by a median of 24%, and three several-fold, mostly as the defect began in another form. At the full cutoff and with opposite finite differences, 12 hops' r²SCAN prefactors moved by 0.08 of a decade (root mean square; 20%), but the harmonic approximation itself wasn't tested. Converged again in cells eight times as large, in r²SCAN at the lower cutoff, 61 barriers moved by 0.10 eV (root mean square; 12% of their mean), and most where the defect rearranges the film widely. Nine more had saddles whose filled level lay over r²SCAN's conduction edge or within 0.3 eV of it, and at least four of those ionised. Even with their electrons kept at the defect, the nine fell by 25% on average (17% in HSE06 at those structures), and two by over 75%. At the same structures, 31 r²SCAN barriers differed in VASP by 0.05 eV (root mean square; 6%). Against the RPA at the same structures, 36 barriers of defects with H were on average 12% lower in r²SCAN, and 7 to 8% in HSE06 and DD-PBE0, while HISS's scattered by 12%. For 24 of bare vacancies, the root mean square difference was 5% in HSE06 and DD-PBE0, 10% in r²SCAN and 14% in HISS. ", "lab_check": "We found no measured barrier or rate that is known to be this defect's, so these values are unchecked. Models of films' anneals and transistors' drift that were built on like calculations have missed their tests against measurements.", "cell": {"atoms": "In24 Ga24 Zn24 O96", "side_Å": 13.19, "film's_density_g/cm³": 5.53}, "site": "cell 8, site 142 (Ga2Zn2), an O that was chosen at random, apart from its cell's others", "charges": [{"charge": "+2", "start": {"vacant_O_site_in_the_perfect_film": {"its_metals_(and_how_many_O_each_has)": "Ga at 1.88 Å (5 O), Zn at 1.97 Å (4 O), Zn at 1.99 Å (4 O), Ga at 2.26 Å (5 O)", "Bader_charge_e": -1.29, "electron's_potential_energy_over_the_mean_at_O_eV": 0.16}}, "search": "12 relaxations at neighbouring places, 20 NEBs and 20 saddles", "hops": [{"hop": "the vacancy moves", "saddles_on_the_way": 1, "film's_change": {"furthest_move": "O by 2.32 Å", "move_over_0.5_Å": "5 O, 2 Zn and 1 Ga", "bonds_broken": "1 Ga–O and 3 Zn–O", "bonds_made": "2 Ga–O and 4 Zn–O"}, "saddle": {"its_unstable_mode_moves_most": "O", "moving_O's_metals": "Ga at 1.82 Å (4 O), Ga at 1.83 Å (4 O), Zn at 2.45 Å (5 O)", "atoms_within_3.5_Å_of_the_moving_O_xyz": "O 0.00 0.00 0.00; Ga -0.97 -1.36 0.73; Ga -0.26 1.77 0.40; Zn -1.45 -0.34 -1.94; Zn 2.69 -0.05 0.60; O -2.33 -1.46 -0.45; O 1.01 2.53 -0.68; O 0.11 -2.84 0.62; O -0.39 1.76 2.33; O -1.49 -0.89 2.48; O -0.28 0.75 -3.15; O -2.04 2.52 0.33; Zn 1.15 1.85 -2.57; O 3.09 -0.94 -0.96; Ga -0.31 0.22 3.39", "imaginary_wavenumber_cm⁻¹": 119}, "end": {"metals_about_the_emptied_site": "Ga2Zn"}, "end_over_the_start_eV": {"r²SCAN": -0.29, "HSE06": -0.23, "DD-PBE0": -0.23, "HISS": -0.15, "HSE06, relaxed": -0.21}, "barrier_eV": {"r²SCAN": 0.37, "HSE06": 0.46, "DD-PBE0": 0.5, "HISS": 0.61, "HSE06, relaxed": 0.47}, "barrier's_range_across_methods": {"eV": 0.24, "percent_of_their_mean": 51}, "zero-point_change_eV": -0.04, "rates": {"100 °C": {"prefactor_THz": 9.6, "log10_of_the_rate_per_second": {"r²SCAN": 8.0, "HSE06": 6.8, "DD-PBE0": 6.3, "HISS": 4.7, "HSE06, relaxed": 6.7}, "range_in_decades": 3.3}, "250 °C": {"prefactor_THz": 8.0, "log10_of_the_rate_per_second": {"r²SCAN": 9.3, "HSE06": 8.5, "DD-PBE0": 8.1, "HISS": 7.0, "HSE06, relaxed": 8.4}, "range_in_decades": 2.4}, "400 °C": {"prefactor_THz": 7.4, "log10_of_the_rate_per_second": {"r²SCAN": 10.1, "HSE06": 9.4, "DD-PBE0": 9.1, "HISS": 8.3, "HSE06, relaxed": 9.4}, "range_in_decades": 1.8}}}, {"hop": "the vacancy moves", "saddles_on_the_way": 2, "at_the_highest": "a rearrangement on the way", "film's_change": {"furthest_move": "O by 3.28 Å", "move_over_0.5_Å": "2 O and 2 Zn", "bonds_broken": "1 In–O and 2 Zn–O", "bonds_made": "1 Ga–O and 1 Zn–O"}, "saddle": {"its_unstable_mode_moves_most": "O", "moving_O's_metals": "Zn at 1.79 Å (3 O), Zn at 1.90 Å (4 O)", "atoms_within_3.5_Å_of_the_moving_O_xyz": "O 0.00 0.00 0.00; Zn 0.46 -1.41 -0.99; Zn 0.35 1.52 -1.09; Ga -2.43 0.43 -1.03; O -2.71 0.34 0.86; O 1.21 -2.55 0.61; O -1.40 1.28 -2.29; In 2.57 -1.02 1.27; O -0.53 3.04 -0.18; Ga -2.51 -1.21 1.87; O -2.63 -1.28 -1.71", "imaginary_wavenumber_cm⁻¹": 164}, "end": {"metals_about_the_emptied_site": "InZn2"}, "end_over_the_start_eV": {"r²SCAN": -0.9, "HSE06": -0.95, "DD-PBE0": -1.02, "HISS": -1.19}, "barrier_eV": {"r²SCAN": 0.7, "HSE06": 0.79, "DD-PBE0": 0.85, "HISS": 0.96, "HSE06, relaxed": 0.78}, "barrier's_range_across_methods": {"eV": 0.26, "percent_of_their_mean": 32}, "zero-point_change_eV": -0.04, "rates": {"100 °C": {"prefactor_THz": 28.0, "log10_of_the_rate_per_second": {"r²SCAN": 3.9, "HSE06": 2.8, "DD-PBE0": 2.0, "HISS": 0.4, "HSE06, relaxed": 2.8}, "range_in_decades": 3.5}, "250 °C": {"prefactor_THz": 25.0, "log10_of_the_rate_per_second": {"r²SCAN": 6.6, "HSE06": 5.8, "DD-PBE0": 5.2, "HISS": 4.1, "HSE06, relaxed": 5.8}, "range_in_decades": 2.5}, "400 °C": {"prefactor_THz": 24.0, "log10_of_the_rate_per_second": {"r²SCAN": 8.1, "HSE06": 7.5, "DD-PBE0": 7.0, "HISS": 6.2, "HSE06, relaxed": 7.5}, "range_in_decades": 1.9}}, "notes": ["At the end, relaxing in HSE06 led to another structure, with a move of 0.6 Å, so that has no value."]}, {"hop": "the vacancy moves", "saddles_on_the_way": 1, "film's_change": {"furthest_move": "O by 2.25 Å", "move_over_0.5_Å": "5 O, 1 In, 3 Ga and 3 Zn", "bonds_broken": "2 In–O, 2 Ga–O and 1 Zn–O", "bonds_made": "3 In–O, 4 Ga–O and 3 Zn–O"}, "saddle": {"its_unstable_mode_moves_most": "O", "moving_O's_metals": "Ga at 1.77 Å (4 O), Zn at 1.80 Å (4 O)", "atoms_within_3.5_Å_of_the_moving_O_xyz": "O 0.00 0.00 0.00; Ga -1.21 1.27 0.28; Zn 1.26 -0.51 1.18; O -2.67 0.79 -0.69; Ga -0.48 -2.84 -0.54; O 0.73 -2.76 0.82; O -0.67 2.87 -0.55; O -1.57 1.71 2.15; O 0.19 -2.27 -2.24; O -2.21 -2.41 -0.09; Zn -0.76 -0.61 -3.21; O 3.12 -0.97 0.82; O 1.23 -1.25 3.00", "imaginary_wavenumber_cm⁻¹": 34}, "end": {"metals_about_the_emptied_site": "Ga2Zn"}, "end_over_the_start_eV": {"r²SCAN": -0.09, "HSE06": -0.01, "DD-PBE0": 0.01, "HISS": 0.12, "HSE06, relaxed": 0.02}, "barrier_eV": {"r²SCAN": 0.92, "HSE06": 0.98, "DD-PBE0": 1.0, "HISS": 1.05}, "barrier's_range_across_methods": {"eV": 0.12, "percent_of_their_mean": 13}, "zero-point_change_eV": -0.01, "rates": {"100 °C": {"prefactor_THz": 20.0, "log10_of_the_rate_per_second": {"r²SCAN": 0.8, "HSE06": 0.1, "DD-PBE0": -0.2, "HISS": -0.9}, "range_in_decades": 1.7}, "250 °C": {"prefactor_THz": 20.0, "log10_of_the_rate_per_second": {"r²SCAN": 4.4, "HSE06": 3.9, "DD-PBE0": 3.7, "HISS": 3.2}, "range_in_decades": 1.2}, "400 °C": {"prefactor_THz": 21.0, "log10_of_the_rate_per_second": {"r²SCAN": 6.4, "HSE06": 6.0, "DD-PBE0": 5.8, "HISS": 5.5}, "range_in_decades": 0.9}}, "notes": ["At the saddle, a run in relaxed HSE06 failed."]}]}, {"charge": "0", "start": {"vacant_O_site_in_the_perfect_film": {"its_metals_(and_how_many_O_each_has)": "Ga at 1.88 Å (5 O), Zn at 1.97 Å (4 O), Zn at 1.99 Å (4 O), Ga at 2.26 Å (5 O)", "Bader_charge_e": -1.29, "electron's_potential_energy_over_the_mean_at_O_eV": 0.16}, "trapped_electrons": {"of_the_highest_filled_level": "Ga with 3 O has 16% (and gains 0.76 e), Zn with 3 O has 9% (and gains 0.24 e), Zn with 3 O has 8% (and gains 0.26 e)", "closest_of_those_metals": "Zn–Zn at 2.60 Å, against 2.85 in the perfect film"}}, "search": "13 relaxations at neighbouring places, 12 NEBs and 13 saddles", "ionising": "It can give electrons to the conduction band. In r²SCAN the lowest such way found has its top 0.37 eV over the start. That is only an upper bound, and has no rate, since the band lies well over its true edge at this k-point. That way is lower than any hop that was found at this charge, so in r²SCAN it would probably ionise first.", "hops": [{"hop": "the vacancy moves", "saddles_on_the_way": 1, "film's_change": {"furthest_move": "O by 3.75 Å", "move_over_0.5_Å": "2 O and 1 Ga", "bonds_broken": "2 Ga–O", "bonds_made": "2 Ga–O and 1 Zn–O"}, "saddle": {"its_unstable_mode_moves_most": "O", "moving_O's_metals": "Ga at 1.87 Å (4 O), Zn at 1.91 Å (4 O), Ga at 2.17 Å (4 O)", "atoms_within_3.5_Å_of_the_moving_O_xyz": "O 0.00 0.00 0.00; Ga 0.14 -0.22 1.85; Zn 0.94 0.45 -1.60; Ga -0.70 2.05 0.15; O 0.01 1.69 1.82; Ga -0.10 -2.53 0.24; O -2.36 1.41 -0.52; O -0.61 0.06 -2.77; O -1.46 -0.85 2.60; O 2.45 -0.74 -1.81; O 0.03 -2.71 -1.70; O 2.70 1.69 -0.63; Ga -2.04 1.14 -2.35; O -1.98 -2.63 0.42; Ga 3.43 0.03 -0.35", "imaginary_wavenumber_cm⁻¹": 295}, "end": {"trapped_electrons": {"in_a_bond_whose_level_is_mixed_with_r²SCAN's_highest_valence_state,_or_lies_under_it": "Ga with 3 O (and gains 0.59 e), Ga with 3 O (and gains 0.64 e)", "closest_of_those_metals": "Ga–Ga at 2.52 Å, against 3.15 in the perfect film"}, "metals_about_the_emptied_site": "Ga2Zn"}, "end_over_the_start_eV": {"r²SCAN": 0.04, "HSE06": 0.1, "DD-PBE0": 0.1, "HISS": 0.13, "HSE06, relaxed": 0.09}, "barrier_eV": {"r²SCAN": 2.98, "HSE06": 3.29, "DD-PBE0": 3.48, "HISS": 3.82, "HSE06, relaxed": 3.3}, "barrier's_range_across_methods": {"eV": 0.84, "percent_of_their_mean": 25}, "zero-point_change_eV": -0.08, "rates": {"100 °C": {"prefactor_THz": 2300.0, "log10_of_the_rate_per_second": {"HSE06": -29.1, "DD-PBE0": -31.6, "HISS": -36.2, "HSE06, relaxed": -29.2}, "range_in_decades": 7.1}, "250 °C": {"prefactor_THz": 1700.0, "log10_of_the_rate_per_second": {"HSE06": -16.5, "DD-PBE0": -18.3, "HISS": -21.6, "HSE06, relaxed": -16.5}, "range_in_decades": 5.1}, "400 °C": {"prefactor_THz": 1500.0, "log10_of_the_rate_per_second": {"HSE06": -9.5, "DD-PBE0": -10.8, "HISS": -13.4, "HSE06, relaxed": -9.5}, "range_in_decades": 3.9}}, "notes": ["At the saddle, in r²SCAN, the highest filled level lies over the conduction edge or within 0.3 eV of it, so in a larger cell the band may take its electrons.", "At the saddle, in DD-PBE0 and HISS, two electrons are unpaired, though the structure was found without spin.", "Its prefactor is unusually large, as the modes are much softer at the saddle. The harmonic rate may be too high."]}]}], "note_on_the_runs": "A run of rough relaxations has up to four, with the time of all and the steps of the longest.", "run_times": ["rough r²SCAN relaxations of a search, in our DFT code, 7 runs (167 atoms): 46 to 594 s each on 8 vCPUs (AMD EPYC).", "rough r²SCAN bands, with their saddles and descents, in our DFT code, 32 runs (167 atoms): 120 to 1,710 s each on 8 vCPUs (AMD EPYC, Intel Xeon).", "r²SCAN saddle search and single point, in our DFT code, 5 runs (167 atoms): 272 to 411 s each on 8 vCPUs (AMD EPYC).", "single points in HSE06, DD-PBE0, HISS, with the search for lower states, in our DFT code, 8 runs (167 atoms): 43 to 328 s each on one H200.", "HSE06 saddle search and single point, in our DFT code, 3 runs (167 atoms): 30 to 51 s each on one H200.", "r²SCAN relaxation and single point, in our DFT code, 4 runs (167 atoms): 179 to 257 s each on 8 vCPUs (AMD EPYC).", "HSE06 relaxation and single point, in our DFT code, 4 runs (167 atoms): 21 to 30 s each on one H200.", "the whole cell's rough r²SCAN force constants, by finite differences, in our DFT code, 6 runs (167 atoms): 160 to 186 s each on one H200."]}